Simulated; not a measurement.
{"title": "Diffusion of Be through TiN, as an interstitial", "series": ["Be in conducting nitrides, between the sites", "Guests in TiN, between the sites"], "method": "Plane-wave PAW DFT in our DFT code, in a neutral periodic cell of the ideal crystal, of fixed size, at 0 K, with no zero-point energy or spin–orbit coupling. The learned potential PET-OMat-S 1.0 proposed starting structures, and gives none of the values. r²SCAN relaxed them with quicker settings: a 2×2×2 k-mesh, a smearing of 0.2 eV, coarser grids, larger cores for a host's late metals, and plane waves that fade out around 390 eV. r²SCAN's energies are single points at those structures, on a 6×6×6 mesh (interpolated from a coarser one) with that cutoff at 510 eV and a search for lower electronic and magnetic states, and are extrapolated from a smearing of 0.1 eV to none. PBEsol, RPBE and optB86b-vdW gave single points on the coarse mesh, with spin only where r²SCAN has moments and with those structures stretched to each one's own lattice, and take r²SCAN's correction for the mesh.", "search": "The potential found 6 forms and tried 17 paths between them. r²SCAN then made 9 relaxations, screened the saddles that could matter by single points, and made 1 climbing-image elastic band, from bent starts. No saddle's vibrations were calculated. The search lets the guest push out a host atom that stays near, but adds no other defect to the ideal crystal. This is diffusion through the perfect lattice, while in a real film grain boundaries are often much faster.", "definitions": "The migration barrier is the highest saddle of the lowest path found on which the guest can travel without end, over the defect's lowest form. The highest saddle over the guest's own element is the solution energy plus the barrier. The guest comes from hexagonal close-packed Be. A relaxation volume is by how much the defect would swell a free crystal, and directions are on the conventional cell's three axes.", "known_errors": "Interstitials' barriers in compounds haven't been checked against measurements. In tests, a final mesh 1.6 times as dense moved 9 barriers by 0.01 eV on average (0.4% of their size, and 0.03 eV at most), and 21 vacancies' formation energies by 0.03 eV on average (1.4% of their size, and 0.13 eV at most). Cells of twice the size moved 14 barriers by 0.09 eV on average (3.0% of their size, and 0.39 eV at most), and 12 vacancies' formation energies by 0.07 eV on average (2.3% of their size, and 0.29 eV at most). VASP in our DFT code's place moved 7 barriers by 0.01 eV on average (0.3% of their size, and 0.02 eV at most), and 4 vacancies' formation energies by 0.01 eV on average (0.3% of their size, and 0.02 eV at most). The search can miss a lower path or form. Of 53 routes that a test searched again, twice as hard and with other potentials, 4 ended with a saddle or a resting form over 0.1 eV lower, and 2 with one that much higher, by up to 23% of the barrier. ", "host": {"name": "TiN", "structure": "rock salt", "space_group": "Fm-3m (225)", "r²SCAN lattice constants, Å": [4.232, 4.232, 4.232], "r²SCAN bulk modulus, GPa": 296, "supercell": "128 sites, at least 11.97 Å from their images", "formation energy, eV per atom": {"r²SCAN": -1.95, "PBEsol": -1.93, "RPBE": -1.52, "optB86b-vdW": -1.94}, "r²SCAN mean Bader charges, e": {"Ti": 1.83, "N": -1.83}, "r²SCAN chemical potentials, in eV from the pure elements'": {"Ti-rich (where N vacancies cost nothing)": {"Ti": -0.89, "N": -3.01}, "N-rich (where Ti vacancies cost nothing)": {"Ti": -3.11, "N": -0.8}}}, "values": {"migration barrier, eV": {"r²SCAN": 1.95, "PBEsol": 2.04, "RPBE": 1.86, "optB86b-vdW": 1.95}, "solution energy, eV": {"r²SCAN": 4.03, "PBEsol": 3.76, "RPBE": 3.65, "optB86b-vdW": 3.7}, "highest saddle over the guest's own element, eV": {"r²SCAN": 5.98, "PBEsol": 5.8, "RPBE": 5.51, "optB86b-vdW": 5.65}, "directions": "That barrier is for travel in all three dimensions.", "agreement": "r²SCAN, PBEsol, RPBE and optB86b-vdW put the migration barrier from 1.86 to 2.04 eV, a spread of 9% of r²SCAN's value."}, "rates": {"about": "Each is log₁₀ of a rate in s⁻¹, as ν exp(−E/kT) with that functional's energy. ν is 15 THz, the frequency in a sine-shaped well of the limiting hop's r²SCAN height, length and mass. That leaves out the entropy and the number of equivalent hops, which can add two or more decades, and an error of 0.1 eV is 0.75 decades at 400 °C.", "one interstitial's passages over the highest saddle": {"100 °C": {"r²SCAN": -13.1, "PBEsol": -14.4, "RPBE": -11.9, "optB86b-vdW": -13.1}, "400 °C": {"r²SCAN": -1.4, "PBEsol": -2.1, "RPBE": -0.7, "optB86b-vdW": -1.4}, "800 °C": {"r²SCAN": 4.0, "PBEsol": 3.6, "RPBE": 4.5, "optB86b-vdW": 4.0}}}, "the lowest form, in r²SCAN": {"form": "The guest lies off the sites, 1.83 Å from the nearest.", "guest's nearest atoms' distances, Å": {"N": [1.7, 1.71, 1.71, 1.71], "Ti": [2.14, 2.14, 2.14, 2.14]}, "guest's Bader charge, e": 1.65, "guest's Bader volume, Å³": 1.3, "guest's moment, μB": 0.0, "relaxation volume, Å³": 8.4, "atoms around the guest (x y z from it, Å)": "N -0.98 -0.98 -0.98; N -0.99 0.99 0.99; N 0.99 0.99 -0.99; N 0.99 -0.99 0.99; Ti -1.23 1.24 -1.23; Ti -1.23 -1.23 1.24; Ti 1.24 -1.23 -1.23; Ti 1.24 1.24 1.24"}, "the highest saddle, in r²SCAN": {"on a hop in which": "the guest moves 2.12 Å", "guest's nearest atoms' distances, Å": {"N": [1.52, 1.52]}, "guest's Bader charge, e": 1.58, "guest's Bader volume, Å³": 1.6, "guest's moment, μB": 0.0, "relaxation volume, Å³": 10.9, "atoms around the guest (x y z from it, Å)": "N -1.07 0.00 1.08; N 1.08 0.00 -1.07; Ti -1.40 0.00 -1.40; Ti 1.40 0.00 1.40; N -1.08 -2.07 -1.08; N 1.09 2.07 1.08; N -1.08 2.08 -1.08; N 1.09 -2.08 1.09; Ti -1.07 2.15 1.07; Ti -1.07 -2.15 1.07; Ti 1.07 2.15 -1.07; Ti 1.07 -2.15 -1.07; Ti -3.22 0.00 1.09; Ti 1.09 0.00 -3.22; Ti -1.08 0.00 3.22; Ti 3.22 0.00 -1.08; N -3.31 0.00 -1.05; N -1.05 0.00 -3.31; N 1.06 0.00 3.31; N 3.31 0.00 1.06"}, "path": {"about": "Energies here are r²SCAN's with the quicker settings, over form A, which is the lowest with the final ones. These hops can be repeated without end, and each round advances the guest by 1.5 Å along [1 0 -1] on average.", "forms": {"A": {"energy, eV": 0.0, "form": "The guest lies off the sites, 1.83 Å from the nearest."}}, "hops": [{"from": "A", "to": "A", "in which": "the guest moves 2.12 Å", "top, eV": 1.91}]}, "run_times": ["r²SCAN relaxation of the perfect supercell, in our DFT code (128 atoms): 56 s on 16 vCPUs (AMD EPYC).", "r²SCAN single points at the full cutoff, on the fine mesh with a search for lower electronic states, and on the coarse mesh, in our DFT code (128 atoms): 344 s on 32 vCPUs (AMD EPYC).", "single points in PBEsol, RPBE, optB86b-vdW, in our DFT code (128 atoms): 128 s on 8 vCPUs (AMD EPYC).", "relaxations of a reference crystal or molecule in each functional, in our DFT code, 8 runs (2 atoms): 6 to 13 s each on 8 vCPUs (AMD EPYC).", "a search for forms and paths with the learned potential PET-OMat-S 1.0, which only proposes structures (129 atoms): 293 s on 8 vCPUs (Intel Xeon).", "a stretch of the search for the lowest path, which is many r²SCAN relaxations and elastic bands, in our DFT code (129 atoms): 45 s on one H100.", "r²SCAN single points at the full cutoff, on the fine mesh with a search for lower electronic states, and on the coarse mesh, in our DFT code, 2 runs (129 atoms): 36 to 39 s each on one H100.", "single points in PBEsol, RPBE, optB86b-vdW, in our DFT code (129 atoms): 18 s on one H100."]}